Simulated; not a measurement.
{"material": "P6₃/mmc Hf₃Al₃C₅(0001) on P4₂/mnm MnF₂(101)", "family": "metals on semiconductors and insulators", "design": {"substrate": "MnF2", "film": "Hf3Al3C5", "fit": 1}, "method": "One abrupt interface between two stoichiometric slabs in vacuum, at 0 K, with the film strained to the substrate. Indices are on the axes of each space group's standard setting. Each crystal was relaxed beforehand in r²SCAN+rVV10 in VASP. The learned potential PET-MAD ranked its faces and endings, and with D3 chose the arrangement, and but for magnetic metals and some other magnets set the film's thinning and inner displacements and each slab's far face, which DFT holds as they are. r²SCAN+rVV10 in our DFT code (PAW, 480 eV, dipole correction) relaxed up to 6 Å on each side of the interface, and the same atoms of each slab alone, for up to three pairs of endings. The values are those of the pair with the highest work of separation less the cost of its two cuts, which is the potential's less what the bare slabs gain in DFT. Band edges are those of the unstrained bulk crystals in HSE06, plus any spin–orbit shift from r²SCAN in VASP, lined up by the atoms' potentials in each slab's middle, and followed to the interface along any field there.", "check_against_measurements": {"summary": "The barriers were compared with published measurements on 249 pairs, whatever face was measured and with a pair's two barriers related by its measured gap, and were 0.45 eV off for electrons and 0.53 for holes (root mean square), with the largest misses on wide gaps. Their differences between two substrates under one metal beat predicting none, though for electrons only narrowly without the gaps of over 5 eV, but those between two metals on one substrate didn't: they were 0.44 eV off against 0.38, though 70% of those measured at 0.2 eV or more had the right sign. The works were compared with those of 62 pairs, mostly from liquid drops on ceramics or glass and then raised by 28% (the median by which the solid metals' calculated surface energies exceed their liquids' measured surface tensions), and were 0.76 J/m² too high on average, most of all on nitrides, SiC and diamond, and their differences were worse than predicting none (1.04 against 0.54 J/m²). The dipole is unchecked. Where two metals' barriers were calculated to differ by 0.65 eV or more, the measured difference was typically a third of that, so a ranking of metals is the calculation's, and may not hold in real contacts. The 25 electron barriers that were calculated at 0.6 eV or less, with 1.5 eV or more for holes, were 0.5 eV too low on average. About a fifth of the library was added after this comparison: most of its magnets, ordered alloys and semimetals, every crystal of over 24 atoms, and those with Pr, Nd or a noble gas. Eleven electron barriers with those metals, seven of them Cr's, were then 0.77 eV off, or 0.43 without Cr on BN, which was 2.2 eV too low. Three more were stopped unfinished.", "properties": {"electron barrier": {"bar": "missed, with an error in a change of substrate of 0.63 eV, against a bar of 0.40 and 1.31 for predicting no change", "least_change_taken_as_resolved": "0.65 eV"}, "hole barrier": {"bar": "missed, with an error in a change of substrate of 0.80 eV, against a bar of 0.40 and 1.71 for predicting no change", "least_change_taken_as_resolved": "0.8 eV"}}, "failed": {"a barrier's change between two metals on one substrate": "an error of 0.44 eV, against a bar of 0.40 and 0.38 for predicting no change", "work of separation": "an error in a change of 1.04 J/m², against a bar of 0.45 and 0.54 for predicting no change"}}, "known_limit": "Against measurements of liquid metals on crystals with a gap, this method's works of separation did worse than predicting no change. They are those of ideal, clean faces, and can be many times the measured ones, above all on diamond, SiC and nitrides.", "warnings": ["HSE06 can miss a magnet's gap by over 1 eV. It makes those of iron(III)'s and chromium(III)'s oxides too wide, and those of manganese(II)'s compounds too narrow.", "Nothing tests how far the two crystals would react in time, or whether this interface could be grown. Other faces, endings or oxygen contents can give very different values."], "caution": "Some of these results are doubtful; see the notes after them.", "substrate": {"formula": "MnF2", "space_group": "P4_2/mnm", "lattice_lengths_A": [4.835, 4.835, 3.29], "face": "(101)", "cells_in_the_ending": 1, "outer_planes_before_relaxing": "F₂, Mn₂ at 0.8 Å, F₂ at 1.7 Å, F₂ at 2.7 Å", "on_the_relaxed_bare_face": "each element's outermost atom lies at a depth of 0.0 Å for F and 0.8 Å for Mn", "space_group_note": "The group is that without the spins. The cell was relaxed in a magnetic order of lower symmetry.", "hse06_gap_eV": 4.82, "r2scan_rvv10_gap_without_spin_orbit_coupling_eV": 2.88, "spin_orbit_coupling_included": false, "bare_ionisation_energy_eV": 7.04, "bare_electron_affinity_eV": 2.23}, "film": {"formula": "Hf3Al3C5", "space_group": "P6_3/mmc", "lattice_lengths_A": [3.312, 3.312, 27.327], "face": "(0001)", "cells_in_the_ending": 1, "outer_planes_before_relaxing": "Al, C at 0.7 Å, Hf at 2.2 Å", "on_the_relaxed_bare_face": "each element's outermost atom lies at a depth of 0.0 Å for Al, 0.6 Å for C and 2.2 Å for Hf", "note": "The lattice lengths are the unstrained crystal's, and the bare levels the strained film's.", "bare_work_function_eV": 3.33}, "fit": "6 cells of Hf₃Al₃C₅(0001) on 2 of MnF₂(101), with [1-100] along [10-1], in 56.6 Å² and 150 atoms; the film is strained by +1.9% and −2.7% in the plane and +0.4% along its normal", "values": {"electron_barrier_eV": 1.76, "hole_barrier_eV": 3.06, "work_of_separation_J_per_m2": 2.08, "shortest_distance_across_A": 1.77, "interface_dipole_eV": -0.66}, "standard_errors": {}, "definitions": {"electron_barrier_eV": "The substrate's conduction edge less the Fermi level.", "hole_barrier_eV": "The Fermi level less the substrate's valence edge.", "work_of_separation_J_per_m2": "The energy to part the interface into two relaxed slabs, with the film still strained.", "shortest_distance_across_A": "The shortest distance between an atom of the substrate and one of the film.", "interface_dipole_eV": "How far joining raises the film's levels against the substrate's, from where a common vacuum level puts them."}, "search": ["the learned potential PET-MAD, with D3's dispersion, relaxed 32 placings of 2 pairs of endings, and has a work of separation of 2.20 J/m² for this one", "MnF₂ ends, before relaxing and in one cell of its face, in F₂, Mn₂ at 0.8 Å, F₂ at 1.7 Å, F₂ at 2.7 Å", "Hf₃Al₃C₅ ends, before relaxing and in one cell of its face, in Al, C at 0.7 Å, Hf at 2.2 Å", "the potential has no spin, and was given Zn in place of Mn", "in the search, magnetic MnF₂ kept its bulk's structure throughout"], "other_endings": ["in the same DFT with Hf₃Al₃C₅ ending in AlC, Al at 2.0 Å, C at 2.7 Å, which ranks 1.02 J/m² behind: electron barrier 2.63 eV, hole barrier 2.18 eV, dipole −0.66 eV and work of separation 1.06 J/m², with a bare work function of 4.20 eV for Hf₃Al₃C₅ and Al–F nearest across (its joined cell's furthest atom, of F, moved 0.64 Å)"], "bonding": "shortest distance across 1.77 Å (Al–F, the film's atom first); contacts within 1.17 times their covalent radii and 0.7 Å of both atoms' shortest: Al–F 7.1 per nm² at 1.77–1.78 Å, Al–Mn 7.1 per nm² at 2.87–3.01 Å", "magnetism": ["bulk MnF₂ is antiferromagnetic, with 4.6 µB on Mn, which came lowest from 7 collinear starts in VASP's r²SCAN before it was relaxed, by 15 meV for each magnetic atom; longer and non-collinear orders weren't tried, and the real crystal's may differ", "in our DFT code's spheres, which differ from VASP's, its magnetic atoms nearest the interface have 4.0 to 4.1 µB on Mn, against 4.1 µB on Mn at the bare face; inside the slab they have 4.2 µB on Mn", "MnF₂'s cells are counted as magnetic ones, and its slab's moments needn't cancel", "with spins started as in the bulk, the joined cell has 0.0 µB, and its parts 0.0"], "moments_of_the_structures_atoms_bohr_magnetons": [0.0, -0.0, 4.17, -4.17, -0.03, 0.03, -0.03, 0.03, 4.2, -4.2, -0.03, 0.03, -0.03, 0.03, 4.2, -4.2, -0.03, 0.03, -0.03, 0.03, 4.2, -4.2, -0.03, 0.03, -0.03, 0.03, 4.2, -4.2, -0.02, 0.02, -0.03, 0.03, 4.23, -4.23, -0.02, 0.02, -0.02, 0.03, 4.13, -4.05, 0.01, -0.01, 0.0, -0.0, 4.17, -4.17, -0.03, 0.03, -0.03, 0.03, 4.2, -4.2, -0.03, 0.03, -0.03, 0.03, 4.2, -4.2, -0.03, 0.03, -0.03, 0.03, 4.2, -4.2, -0.03, 0.03, -0.03, 0.03, 4.2, -4.2, -0.03, 0.03, -0.03, 0.03, 4.14, -4.14, -0.03, 0.03, -0.03, 0.02, 4.05, -4.13, -0.01, 0.01, -0.0, -0.0, -0.0, 0.0, -0.0, 0.0, 0.0, -0.0, -0.0, -0.01, -0.0, -0.0, 0.0, 0.0, -0.0, 0.0, 0.0, -0.0, 0.0, 0.0, -0.01, 0.0, 0.0, 0.0, 0.0, 0.0, -0.0, -0.0, 0.0, -0.0, 0.0, 0.01, -0.0, -0.0, -0.0, -0.0, 0.0, 0.0, -0.0, -0.0, 0.0, 0.0, 0.0, -0.0, 0.0, 0.0, 0.0, -0.0, 0.0, 0.0, -0.0, 0.0, -0.0, 0.01, 0.0, 0.0, -0.0, -0.0, 0.0, -0.0, -0.0, 0.0, -0.0, -0.0, -0.0, 0.0], "structure": {"cell_A": [[0.0, 5.848, 0.0], [-9.671, 0.0, 0.0], [0.0, 0.0, 44.8]], "symbols": "F F Mn Mn F F F F Mn Mn F F F F Mn Mn F F F F Mn Mn F F F F Mn Mn F F F F Mn Mn F F F F Mn Mn F F F F Mn Mn F F F F Mn Mn F F F F Mn Mn F F F F Mn Mn F F F F Mn Mn F F F F Mn Mn F F F F Mn Mn F F Al C Al C Hf C Hf C Hf C Al Al C Al C Hf C Hf C Hf C Al Al C Al C Hf C Hf C Hf C Al Al C Al C Hf C Hf C Hf C Al Al C Al C Hf C Hf C Hf C Al Al C Al C Hf C Hf C Hf C Al", "substrate_atoms": 84, "positions_from_the_learned_potential_A": [[-3.37, 4.04, 6.59], [-3.89, 1.11, 6.59], [-0.0, 5.25, 7.42], [-2.42, 2.33, 7.42], [-1.47, 0.62, 8.25], [-0.95, 3.55, 8.25], [-3.37, 2.19, 9.31], [-3.89, 5.11, 9.31], [-0.0, 3.4, 10.14], [-2.42, 0.48, 10.14], [-1.47, 4.62, 10.97], [-0.95, 1.69, 10.97], [-3.37, 0.34, 12.03], [-3.89, 3.26, 12.03], [0.0, 1.55, 12.86], [-2.42, 4.48, 12.86], [-1.47, 2.77, 13.69], [-0.95, 5.69, 13.69], [-3.37, 4.34, 14.75], [-3.89, 1.41, 14.75], [0.0, 5.55, 15.58], [-2.42, 2.63, 15.58], [-1.47, 0.92, 16.41], [-0.95, 3.84, 16.41], [-3.37, 2.49, 17.47], [-3.89, 5.41, 17.47], [0.0, 3.7, 18.3], [-2.42, 0.78, 18.3], [-1.47, 4.92, 19.13], [-0.95, 1.99, 19.13], [-3.37, 0.64, 20.19], [-3.89, 3.56, 20.19], [0.0, 1.85, 21.02], [-2.42, 4.77, 21.02], [-1.47, 3.07, 21.85], [-0.95, 0.14, 21.85], [-3.37, 4.63, 22.91], [-3.89, 1.71, 22.91], [-4.84, -0.0, 23.74], [-2.42, 2.92, 23.74], [-1.47, 1.22, 24.57], [-0.95, 4.14, 24.57], [-8.2, 4.04, 6.59], [-8.72, 1.11, 6.59], [-4.84, 5.25, 7.42], [-7.25, 2.33, 7.42], [-6.31, 0.62, 8.25], [-5.78, 3.55, 8.25], [-8.2, 2.19, 9.31], [-8.72, 5.11, 9.31], [-4.84, 3.4, 10.14], [-7.25, 0.48, 10.14], [-6.31, 4.62, 10.97], [-5.78, 1.69, 10.97], [-8.2, 0.34, 12.03], [-8.72, 3.26, 12.03], [-4.84, 1.55, 12.86], [-7.25, 4.48, 12.86], [-6.31, 2.77, 13.69], [-5.78, 5.69, 13.69], [-8.2, 4.34, 14.75], [-8.72, 1.41, 14.75], [-4.84, 5.55, 15.58], [-7.25, 2.63, 15.58], [-6.31, 0.92, 16.41], [-5.78, 3.84, 16.41], [-8.2, 2.49, 17.47], [-8.72, 5.41, 17.47], [-4.84, 3.7, 18.3], [-7.25, 0.78, 18.3], [-6.31, 4.92, 19.13], [-5.78, 1.99, 19.13], [-8.2, 0.64, 20.19], [-8.72, 3.56, 20.19], [-4.84, 1.85, 21.02], [-7.25, 4.77, 21.02], [-6.31, 3.07, 21.85], [-5.78, 0.14, 21.85], [-8.2, 4.63, 22.91], [-8.72, 1.71, 22.91], [0.0, 0.0, 23.74], [-7.25, 2.92, 23.74], [-6.31, 1.22, 24.57], [-5.78, 4.14, 24.57], [-3.64, 2.88, 38.21], [-5.25, 1.87, 37.98], [-5.25, 1.88, 36.02], [-3.64, 2.85, 35.11], [-3.64, 0.89, 33.72], [-5.25, 1.88, 32.43], [-3.64, 2.86, 31.08], [-3.64, 0.91, 29.73], [-5.26, 1.87, 28.47], [-3.59, 2.85, 26.7], [-3.68, 0.79, 26.13], [-6.86, 2.88, 38.21], [-8.48, 1.87, 37.98], [-8.47, 1.88, 36.02], [-6.86, 2.85, 35.11], [-6.86, 0.89, 33.72], [-8.47, 1.88, 32.43], [-6.86, 2.86, 31.1], [-6.86, 0.91, 29.71], [-8.48, 1.95, 28.49], [-6.83, 2.85, 27.05], [-6.85, 0.94, 26.24], [-5.25, 5.81, 38.21], [-6.86, 4.8, 37.98], [-6.86, 4.8, 36.02], [-5.25, 5.78, 35.11], [-5.25, 3.81, 33.72], [-6.86, 4.8, 32.43], [-5.25, 5.78, 31.1], [-5.25, 3.83, 29.71], [-6.84, 4.79, 28.47], [-5.27, 5.77, 27.05], [-5.26, 3.87, 26.25], [-0.42, 2.88, 38.21], [-2.03, 1.87, 37.98], [-2.02, 1.88, 36.02], [-0.41, 2.85, 35.11], [-0.41, 0.89, 33.72], [-2.03, 1.88, 32.43], [-0.42, 2.86, 31.1], [-0.42, 0.91, 29.71], [-2.04, 1.9, 28.47], [-0.39, 2.85, 27.02], [-0.53, 0.99, 26.26], [-8.48, 5.81, 38.21], [-0.42, 4.8, 37.98], [-0.41, 4.8, 36.02], [-8.47, 5.78, 35.11], [-8.47, 3.81, 33.72], [-0.41, 4.8, 32.43], [-8.47, 5.79, 31.09], [-8.47, 3.83, 29.73], [-0.4, 4.82, 28.47], [-8.52, 5.77, 26.7], [-8.43, 3.72, 26.13], [-2.03, 5.81, 38.21], [-3.64, 4.8, 37.98], [-3.64, 4.8, 36.02], [-2.02, 5.78, 35.11], [-2.03, 3.81, 33.72], [-3.64, 4.8, 32.43], [-2.02, 5.78, 31.1], [-2.02, 3.84, 29.71], [-3.63, 4.87, 28.49], [-2.05, 5.77, 27.02], [-1.91, 3.91, 26.26]], "relaxed_positions_A": [[-3.37, 4.04, 6.59], [-3.89, 1.11, 6.59], [0.0, 5.25, 7.42], [-2.42, 2.33, 7.42], [-1.47, 0.62, 8.25], [-0.95, 3.55, 8.25], [-3.37, 2.19, 9.31], [-3.89, 5.11, 9.31], [0.0, 3.4, 10.14], [-2.42, 0.48, 10.14], [-1.47, 4.62, 10.97], [-0.95, 1.69, 10.97], [-3.37, 0.34, 12.03], [-3.89, 3.26, 12.03], [0.0, 1.55, 12.86], [-2.42, 4.48, 12.86], [-1.47, 2.77, 13.69], [-0.95, 5.69, 13.69], [-3.37, 4.34, 14.75], [-3.89, 1.41, 14.75], [0.0, 5.55, 15.58], [-2.42, 2.63, 15.58], [-1.47, 0.92, 16.41], [-0.95, 3.84, 16.41], [-3.37, 2.49, 17.47], [-3.89, 5.41, 17.47], [0.0, 3.7, 18.3], [-2.42, 0.78, 18.3], [-1.47, 4.92, 19.13], [-0.95, 1.99, 19.13], [-3.5, 0.51, 20.1], [-3.89, 3.51, 20.2], [0.01, 1.84, 21.06], [-2.43, 4.76, 21.06], [-1.38, 3.11, 22.02], [-1.04, 0.18, 22.02], [-3.52, 4.51, 22.87], [-3.6, 1.55, 22.47], [-4.54, 0.23, 23.8], [-2.62, 2.72, 23.76], [-0.71, 1.49, 24.71], [-1.72, 4.42, 24.71], [-8.2, 4.04, 6.59], [-8.72, 1.11, 6.59], [-4.84, 5.25, 7.42], [-7.25, 2.33, 7.42], [-6.31, 0.62, 8.25], [-5.78, 3.55, 8.25], [-8.2, 2.19, 9.31], [-8.72, 5.11, 9.31], [-4.84, 3.4, 10.14], [-7.25, 0.48, 10.14], [-6.31, 4.62, 10.97], [-5.78, 1.69, 10.97], [-8.2, 0.34, 12.03], [-8.72, 3.26, 12.03], [-4.84, 1.55, 12.86], [-7.25, 4.48, 12.86], [-6.31, 2.77, 13.69], [-5.78, 5.69, 13.69], [-8.2, 4.34, 14.75], [-8.72, 1.41, 14.75], [-4.84, 5.55, 15.58], [-7.25, 2.63, 15.58], [-6.31, 0.92, 16.41], [-5.78, 3.84, 16.41], [-8.2, 2.49, 17.47], [-8.72, 5.41, 17.47], [-4.84, 3.7, 18.3], [-7.25, 0.78, 18.3], [-6.31, 4.92, 19.13], [-5.78, 1.99, 19.13], [-8.19, 0.59, 20.2], [-8.59, 3.43, 20.1], [-4.96, 1.81, 20.98], [-7.13, 4.73, 20.98], [-6.27, 3.1, 22.06], [-5.82, 0.18, 22.06], [-8.49, 4.48, 22.48], [-8.58, 1.59, 22.87], [0.2, -0.2, 23.77], [-7.55, 3.16, 23.8], [-6.62, 1.43, 24.67], [-5.49, 4.35, 24.67], [-3.64, 3.39, 38.4], [-5.25, 2.37, 38.18], [-5.24, 2.38, 36.22], [-3.63, 3.36, 35.31], [-3.63, 1.39, 33.92], [-5.24, 2.38, 32.62], [-3.63, 3.36, 31.28], [-3.64, 1.4, 29.91], [-5.23, 2.38, 28.64], [-3.62, 3.35, 27.1], [-3.61, 1.37, 26.27], [-6.86, 3.39, 38.4], [-8.47, 2.37, 38.18], [-8.47, 2.38, 36.22], [-6.86, 3.36, 35.31], [-6.86, 1.39, 33.92], [-8.47, 2.38, 32.62], [-6.85, 3.35, 31.28], [-6.85, 1.4, 29.91], [-8.47, 2.41, 28.66], [-6.86, 3.31, 27.16], [-6.84, 1.38, 26.43], [-5.25, 6.31, 38.4], [-6.86, 5.3, 38.18], [-6.85, 5.3, 36.22], [-5.24, 6.28, 35.31], [-5.24, 4.32, 33.92], [-6.86, 5.3, 32.62], [-5.25, 6.27, 31.28], [-5.25, 4.32, 29.91], [-6.87, 5.3, 28.64], [-5.24, 6.24, 27.17], [-5.26, 4.3, 26.43], [-0.41, 3.39, 38.4], [-2.02, 2.37, 38.18], [-2.02, 2.38, 36.22], [-0.41, 3.36, 35.31], [-0.41, 1.39, 33.92], [-2.02, 2.38, 32.62], [-0.41, 3.35, 31.29], [-0.41, 1.4, 29.92], [-2.03, 2.39, 28.66], [-0.41, 3.33, 27.2], [-0.44, 1.43, 26.46], [-8.47, 6.31, 38.4], [-0.41, 5.3, 38.18], [-0.41, 5.3, 36.22], [-8.47, 6.28, 35.31], [-8.47, 4.32, 33.92], [-0.41, 5.3, 32.62], [-8.47, 6.29, 31.28], [-8.46, 4.32, 29.91], [-0.4, 5.31, 28.66], [-8.48, 6.28, 27.1], [-8.49, 4.29, 26.27], [-2.02, 6.31, 38.4], [-3.64, 5.3, 38.18], [-3.63, 5.3, 36.22], [-2.02, 6.28, 35.31], [-2.02, 4.32, 33.92], [-3.63, 5.3, 32.62], [-2.02, 6.27, 31.29], [-2.02, 4.33, 29.92], [-3.63, 5.34, 28.66], [-2.02, 6.26, 27.2], [-1.99, 4.35, 26.46]], "largest_force_eV_per_A": 0.049}, "notes_on_the_results": {"warnings": ["Hf₃Al₃C₅ has few states at its Fermi level, which its faces, strain or doping can therefore move, and it's calculated without spin–orbit coupling."]}, "run_times": ["structure search with the learned potential PET-MAD and D3 (150 atoms): 281 s on 16 vCPUs (AMD EPYC).", "r²SCAN+rVV10 potentials and edges of a bulk crystal in our DFT code (6 atoms): 6 s on 16 vCPUs (AMD EPYC).", "HSE06 band edges of a bulk crystal in our DFT code (6 atoms): 20 s on 16 vCPUs (Intel Xeon).", "r²SCAN+rVV10 relaxation of a slab in our DFT code, 7 runs (66 to 150 atoms): 71 to 3,836 s each on 16 vCPUs (AMD EPYC, Intel Xeon).", "r²SCAN+rVV10 single point of a slab in our DFT code, 3 runs (84 to 150 atoms): 115 to 593 s each on 60 vCPUs (AMD EPYC).", "r²SCAN+rVV10 single point of a slab in our DFT code, 2 runs (66 atoms): 70 to 129 s each on 16 vCPUs (AMD EPYC, Intel Xeon).", "r²SCAN+rVV10 relaxation of a slab in our DFT code (150 atoms): 4,122 s on 16 vCPUs (AMD EPYC)."]}